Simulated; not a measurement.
{"formula": "La4P3O4", "space_group": "Amm2", "property": "Bader charges", "method": {"name": "r²SCAN, with Bader's analysis of the density", "program": "our DFT code", "known_error": "In our tests on over 100 crystals, our DFT code's and VASP's mean charges of an element differed by 0.01 e in the median, and by about 0.3 e at most, in perchlorates, where our DFT code's match a calculation with all the electrons."}, "notes": ["Sites are numbered by element in the order of the structure's list, and are given only where an element's atoms differ by 0.05 e or more.", "A Bader charge is not an oxidation state: in a salt it's usually smaller, and in an alloy it also counts how the atoms share the space.", "Our own script averages the atoms' charges, and gives any maximum of the density on a bond between two like atoms of a non-metal or metalloid to those atoms.", "Electrons between the atoms, as in an electride, count as an atom's unless the density has a maximum there."], "values": {"mean_charges_e": {"La": 2.01, "P": -0.89, "O": -1.35}, "charges_of_unlike_sites_e": {"P1": -0.61, "P2": -1.02}, "mean_basin_volumes_Å3": {"La": 20.5, "P": 29.7, "O": 13.9}}, "structure": {"cell": {"a": 8.112, "b": 4.097, "c": 13.651}, "sites": [["La", "2a", 0, 0, 0], ["La", "2b", 0.5, 0, 0.0102], ["La", "4c", 0.2398, 0, 0.6841], ["P", "2a", 0, 0, 0.3044], ["P", "4c", 0.2389, 0, 0.3745], ["O", "2a", 0, 0, 0.5901], ["O", "2b", 0.5, 0, 0.6017], ["O", "4c", 0.2522, 0, 0.0973]], "relaxed_in": "r²SCAN", "starting_structure": "a guess, made by putting other elements into another crystal's structure, and relaxing or resizing it with learned potentials"}, "ground_state": {"method": "r²SCAN", "program": "our DFT code", "energy_above_hull_meV_per_atom": 0, "magnetic_order": "none"}, "run_times": {"this_property": ["Our DFT code, r²SCAN single point with Bader charges (11 atoms, 400 k-points): 58 s on 4 vCPUs (AMD EPYC)."]}}